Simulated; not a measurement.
{"formula": "ScTi3Rh12", "space_group": "P4/mmm", "property": "Bader charges", "method": {"name": "r²SCAN, with Bader's analysis of the density", "program": "our DFT code", "known_error": "In our tests on over 100 crystals, our DFT code's and VASP's mean charges of an element differed by 0.01 e in the median, and by about 0.3 e at most, in perchlorates, where our DFT code's match a calculation with all the electrons."}, "notes": ["Sites are numbered by element in the order of the structure's list, and are given only where an element's atoms differ by 0.05 e or more.", "A Bader charge is not an oxidation state: in a salt it's usually smaller, and in an alloy it also counts how the atoms share the space.", "Our own script averages the atoms' charges, and gives any maximum of the density on a bond between two like atoms of a non-metal or metalloid to those atoms.", "Electrons between the atoms, as in an electride, count as an atom's unless the density has a maximum there."], "structure": {"cell": {"a": 3.838, "c": 15.376}, "sites": [["Sc", "1a", 0, 0, 0], ["Ti", "1b", 0, 0, 0.5], ["Ti", "2g", 0, 0, 0.2515], ["Rh", "1c", 0.5, 0.5, 0], ["Rh", "1d", 0.5, 0.5, 0.5], ["Rh", "2h", 0.5, 0.5, 0.253], ["Rh", "4i", 0, 0.5, 0.1311], ["Rh", "4i", 0, 0.5, 0.3764]], "relaxed_in": "r²SCAN", "starting_structure": "a guess, made by putting other elements into another crystal's structure, and relaxing or resizing it with learned potentials"}, "values": {"mean_charges_e": {"Sc": 1.6, "Ti": 1.56, "Rh": -0.52}, "charges_of_unlike_sites_e": {"Rh1": -0.61, "Rh2": -0.51, "Rh3": -0.49, "Rh4": -0.53, "Rh5": -0.52}, "mean_basin_volumes_Å3": {"Sc": 9.2, "Ti": 8.9, "Rh": 15.9}}, "ground_state": {"method": "r²SCAN", "program": "our DFT code", "energy_above_hull_meV_per_atom": 3, "magnetic_order": "none"}, "run_times": {"this_property": ["Our DFT code, r²SCAN single point with Bader charges (16 atoms, 864 k-points): 21 s on 16 vCPUs (AMD EPYC)."]}}